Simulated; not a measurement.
{"series": "Single impacts of Ar on bare amorphous Al₂O₃, along the normal, aimed at point 2 of an evenly scattered sequence", "what_changes": "the impact's energy", "about": "These values are gathered from the members' own records, and the series may have further members that aren't given here. A pair of members is compared in the methods that have both. The methods disagree on it if two put it in opposite orders, each by more than any stated margin, and it's otherwise too close to tell if one is within that margin. Signs are counted likewise. A percentage is null where the mean size is within the margin. Agreement between methods doesn't show that they're right.", "quantities": [{"quantity": "the share of its energy that the projectile takes away, in %", "methods_and_checks": ["Each value is from one trajectory of a neutral atom into a slab at rest, by Born–Oppenheimer dynamics in VASP in the functional that is named. It hasn't been checked against measurements. The periodic cells are small, which can change what leaves and the damage. Such cells were tested against much larger ones with Ar, on a learned potential. Where either cell lost an atom off its top, both lost as many in about 70%. The counts of broken bonds differed by 28% of their mean. Bonds are judged by distance."], "members": [{"member": "25 eV", "note": "In r²SCAN: The Ar is reflected, and keeps 2.84 eV (11.4% of its energy). Nothing else leaves within 266 fs. Once relaxed, atoms of the slab that have moved by over 1 Å: 1 Al (it began 1.9 Å beneath the host's top). The furthest move is 1.64 Å. Bonds between its remaining atoms that are broken: 1 Al–O. New ones: 8 Al–O (1.88 to 2.22 Å).", "r²SCAN": 11.4}, {"member": "50 eV", "note": "In r²SCAN: The Ar is still trapped at the end, and once relaxed lies 4.5 Å beneath the host's top, 2.50 Å from the nearest O. Nothing leaves within 307 fs. Once relaxed, atoms of the slab that have moved by over 1 Å: 1 Al and 1 O (the deepest began 2.5 Å beneath the host's top). The furthest move is 1.46 Å. Bonds between its remaining atoms that are broken: 3 Al–O. New ones: 9 Al–O (1.92 to 2.33 Å).", "r²SCAN": 0.0}]}, {"quantity": "the projectile's greatest depth beneath the host's highest atom, in Å", "methods_and_checks": ["Each value is from one trajectory of a neutral atom into a slab at rest, by Born–Oppenheimer dynamics in VASP in the functional that is named. It hasn't been checked against measurements."], "members": [{"member": "25 eV", "r²SCAN": 1.32}, {"member": "50 eV", "r²SCAN": 5.11}]}, {"quantity": "the greatest kinetic energy of any of the slab's atoms, in eV", "methods_and_checks": ["Each value is from one trajectory of a neutral atom into a slab at rest, by Born–Oppenheimer dynamics in VASP in the functional that is named. It hasn't been checked against measurements."], "members": [{"member": "25 eV", "r²SCAN": 6.77}, {"member": "50 eV", "r²SCAN": 12.88}]}, {"quantity": "the potential energy at the step with the greatest force on the projectile, in eV", "methods_and_checks": ["Single points in VASP on structures from one r²SCAN trajectory for each member, counted from the slab at rest and the projectile far away. All the methods share those structures, and what an impact leaves is partly chance, so their agreement doesn't make a jump between members a trend. No such energy has been checked against a measurement."], "members": [{"member": "25 eV", "r²SCAN": 8.65, "r²SCAN+rVV10": 8.48, "PBEsol": 8.16, "RPBE": 9.26}, {"member": "50 eV", "r²SCAN": 15.31, "r²SCAN+rVV10": 15.13, "PBEsol": 14.58, "RPBE": 15.97}], "agreement": {"margin": 0.2, "all methods": {"on_each_member's_sign": {"agree": 2, "disagree": 0}, "on_each_pair's_order": {"agree": 1, "disagree": 0}}, "r²SCAN+rVV10 against r²SCAN": {"on_each_member's_sign": {"agree": 2, "disagree": 0}, "on_each_pair's_order": {"agree": 1, "disagree": 0}, "mean_difference": -0.175, "mean_absolute_difference_as_percent_of_the_mean_size": 1.5, "mean_absolute_difference_in_changes_between_members_as_percent_of_their_mean_size": 0.2}, "PBEsol against r²SCAN": {"on_each_member's_sign": {"agree": 2, "disagree": 0}, "on_each_pair's_order": {"agree": 1, "disagree": 0}, "mean_difference": -0.61, "mean_absolute_difference_as_percent_of_the_mean_size": 5.1, "mean_absolute_difference_in_changes_between_members_as_percent_of_their_mean_size": 3.6}, "RPBE against r²SCAN": {"on_each_member's_sign": {"agree": 2, "disagree": 0}, "on_each_pair's_order": {"agree": 1, "disagree": 0}, "mean_difference": 0.635, "mean_absolute_difference_as_percent_of_the_mean_size": 5.3, "mean_absolute_difference_in_changes_between_members_as_percent_of_their_mean_size": 0.8}}}, {"quantity": "the lasting energy of the relaxed slab and of all that left it, in eV", "methods_and_checks": ["Single points in VASP on structures from one r²SCAN trajectory for each member, counted from the slab at rest and the projectile far away. All the methods share those structures, and what an impact leaves is partly chance, so their agreement doesn't make a jump between members a trend. No such energy has been checked against a measurement. The periodic cells are small, which can change what leaves and the damage. Such cells were tested against much larger ones with Ar, on a learned potential. Where either cell lost an atom off its top, both lost as many in about 70%. The counts of broken bonds differed by 28% of their mean. Bonds are judged by distance."], "members": [{"member": "25 eV", "r²SCAN": 1.38, "r²SCAN+rVV10": 1.29, "PBEsol": 1.04, "RPBE": 1.58}, {"member": "50 eV", "r²SCAN": 4.27, "r²SCAN+rVV10": 3.98, "PBEsol": 3.59, "RPBE": 4.75}], "agreement": {"margin": 0.3, "all methods": {"on_each_member's_sign": {"agree": 2, "disagree": 0}, "on_each_pair's_order": {"agree": 1, "disagree": 0}}, "r²SCAN+rVV10 against r²SCAN": {"on_each_member's_sign": {"agree": 2, "disagree": 0}, "on_each_pair's_order": {"agree": 1, "disagree": 0}, "mean_difference": -0.19, "mean_absolute_difference_as_percent_of_the_mean_size": 6.7, "mean_absolute_difference_in_changes_between_members_as_percent_of_their_mean_size": 6.9}, "PBEsol against r²SCAN": {"on_each_member's_sign": {"agree": 2, "disagree": 0}, "on_each_pair's_order": {"agree": 1, "disagree": 0}, "mean_difference": -0.51, "mean_absolute_difference_as_percent_of_the_mean_size": 18.1, "mean_absolute_difference_in_changes_between_members_as_percent_of_their_mean_size": 11.8}, "RPBE against r²SCAN": {"on_each_member's_sign": {"agree": 2, "disagree": 0}, "on_each_pair's_order": {"agree": 1, "disagree": 0}, "mean_difference": 0.34, "mean_absolute_difference_as_percent_of_the_mean_size": 12.0, "mean_absolute_difference_in_changes_between_members_as_percent_of_their_mean_size": 9.7}}}]}